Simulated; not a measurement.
{"film": "amorphous InGaZnO₄ (cooled at 3 K/ps)", "defect": "one H in an oxygen vacancy", "series": "Single H atoms in oxygen vacancies in amorphous InGaZnO₄ (cooled at 3 K/ps), from site to site", "method": "Plane-wave PAW DFT in our DFT code, at the one k-point (¼, ¼, ¼) and at the film's own fixed lattice. r²SCAN found the structures, with the middle of a smooth cutoff at 330 eV in the searches and then at 540 eV. HSE06, DD-PBE0 and HISS are single points at those structures, at 510 eV. DD-PBE0 has 1/ε∞ = 0.275 of exact exchange, by the film's calculated ε∞, and HISS is a double range-separated hybrid. An even number of electrons was relaxed without spin, and then tested for a lower magnetic state in r²SCAN, but in the hybrids only at saddles with a narrow gap. \"HSE06, relaxed\" is no single point, but has each structure converged again in HSE06. At each charge DFT relaxed starting structures about the site, and for a full shell that stayed there a learned potential proposed more. The lowest form at the site was taken, which needn't be the lowest in the cell. Where hops were searched, it then settled, step by step, into any lower minimum that it reaches with its electrons kept, either over less than 0.2 eV or, if that minimum is no hop away, by a way no higher than its lowest hop. Values are for the settled form unless they say otherwise. Only forms with the H on metal were searched, and a hydroxyl beside trapped electrons may lie lower. Further electrons count as the defect's if a metal within 4.2 Å of the H has a good share of them, so their trap may be a new bond beside it. Some starts at −1 moved metals or an O by 1 to 3 Å to make room for one, and how fast such a form arises is unknown. The learned potential followed up only the first round of those starts, and only where that gave a new or lower form. A hop moves an O or H by over 1.5 Å to another site, or changes what an H is bonded to. It keeps any trapped electrons at every minimum and saddle on its way, and in r²SCAN has a barrier back of at least 0.15 eV. Its barrier is r²SCAN's highest saddle over the start, with no zero-point energy or correction for images. Where it has several, those within 0.1 eV of that one were tested too, and some lower ones, as where its prefactor is large. Its rate adds the waiting time over any of them that lengthens the wait by a quarter or more in some method. An untested one may still be the slowest. A rate is along that one way, and counts no time in any minimum but the start. A hop's end may fall further. A single hop may be undone, so these aren't the activation energies of diffusion. Climbing-image nudged elastic bands (NEBs) ran towards the likeliest neighbouring minima. A saddle was sought at each hump, and any that converged was relaxed down both sides, until saddles, or NEBs with no hump, joined the two ends, or a few rounds had run. The lowest hops found are given, with each sort of end in turn. Rates are from harmonic transition-state theory with quantum modes and no thermal expansion, times Skodje and Truhlar's tunnelling factor for a parabolic barrier. A prefactor is one saddle's rate divided by exp(−barrier/kT), so it includes the zero-point energy, which the barrier leaves out. Every method's rate has r²SCAN's prefactor, in which any other mode within 15 cm⁻¹ of zero counts as 15. The modes are the whole cell's, at the lower cutoff. Structures and charges are r²SCAN's. In, Ga and Zn count as bonded to O within 2.65, 2.35 and 2.5 Å, and to H within 2.45, 2.2 and 2.25. A bond to O is broken or made if it passes that by 0.15 Å on both sides. Coordinates are in Å from the O, the vacant site, the H or the middle of two H.", "film's_making": "The film is modelled by 8 cubic, periodic and stoichiometric cells of 168 atoms, with no surface and no hydrogen of their own. A learned potential cooled each from a melt, at 3 K/ps from 1,900 to 700 K, at no pressure. r²SCAN relaxed the cells to zero pressure, though a cube keeps a shear stress of about 1 GPa, and aged them: it put a vacancy (neutral, and +2) or a proton at each O, or a hydride beside each metal atom, relaxed, undid that and relaxed again, and kept any form that was over 0.04 eV lower with no O–O or metal–metal bond. A wider search can still find lower ones. A sputtered or ALD film isn't made so, and its structure may differ.", "known_errors": "At 34 sites r²SCAN's search was repeated with twice the effort and another seed. Of their 50 lowest barriers, 37 stayed within 0.05 eV. The rest moved by a median of 24%, and three several-fold, mostly as the defect began in another form. At the full cutoff and with opposite finite differences, 12 hops' r²SCAN prefactors moved by 0.08 of a decade (root mean square; 20%), but the harmonic approximation itself wasn't tested. Converged again in cells eight times as large, in r²SCAN at the lower cutoff, 61 barriers moved by 0.10 eV (root mean square; 12% of their mean), and most where the defect rearranges the film widely. Nine more had saddles whose filled level lay over r²SCAN's conduction edge or within 0.3 eV of it, and at least four of those ionised. Even with their electrons kept at the defect, the nine fell by 25% on average (17% in HSE06 at those structures), and two by over 75%. At the same structures, 31 r²SCAN barriers differed in VASP by 0.05 eV (root mean square; 6%). Against the RPA at the same structures, 36 barriers of defects with H were on average 12% lower in r²SCAN, and 7 to 8% in HSE06 and DD-PBE0, while HISS's scattered by 12%. For 24 of bare vacancies, the root mean square difference was 5% in HSE06 and DD-PBE0, 10% in r²SCAN and 14% in HISS.", "lab_check": "We found no measured barrier or rate that is known to be this defect's, so these values are unchecked. Models of films' anneals and transistors' drift that were built on like calculations have missed their tests against measurements.", "cell": {"atoms": "In24 Ga24 Zn24 O96", "side_Å": 12.88, "film's_density_g/cm³": 5.88}, "site": "cell 5, site 112 (In2GaZn), an O that was chosen at random, apart from its cell's others", "charges": [{"charge": "+1", "start": {"vacant_O_site_in_the_perfect_film": {"its_metals_(and_how_many_O_each_has)": "Zn at 1.96 Å (5 O), Ga at 2.02 Å (6 O), In at 2.19 Å (6 O), In at 2.26 Å (5 O)", "Bader_charge_e": -1.29, "electron's_potential_energy_over_the_mean_at_O_eV": -0.13}, "hydrogen_is": "H on metal", "hydrogen": [{"nearest_O_Å": 2.719, "its_metals": "Zn at 1.81 Å (4 O), In at 1.89 Å (5 O)", "Bader_charge_e": -0.46}]}, "search": "68 relaxations at neighbouring places, 30 NEBs and 39 saddles", "hops": [{"hop": "H moves among the metals", "saddles_on_the_way": 2, "at_the_highest": "a rearrangement on the way", "H_moves_Å": [1.58], "film's_change": {"furthest_move": "O by 1.59 Å", "move_over_0.5_Å": "4 O, 1 Zn and 1 In", "bonds_broken": "1 Zn–O", "bonds_made": "1 In–O, 3 Ga–O and 1 Zn–O"}, "saddle": {"its_unstable_mode_moves_most": "O", "hydrogen": [{"nearest_O_Å": 2.565, "its_metals": "Zn at 1.74 Å (4 O), In at 1.86 Å (5 O)", "Bader_charge_e": -0.44}], "moving_O's_metals": "In at 2.06 Å (5 O), In at 2.13 Å (5 O)", "atoms_within_3.5_Å_of_the_moving_O_xyz": "O 0.00 0.00 0.00; In 1.48 0.96 1.07; In -0.88 -1.69 0.95; Ga 1.43 -0.69 -1.90; Ga -1.85 -0.16 -1.65; O -0.25 0.42 -2.53; H 0.64 -2.53 0.28; O 2.30 0.77 -1.02; In 0.53 2.17 -1.62; O -2.40 -1.44 -0.49; O -2.45 1.46 -0.83; O -2.27 -0.34 2.10; O 1.00 2.94 0.33; Ga -2.77 1.07 0.97; O 0.28 -1.25 2.93; Zn -0.85 0.48 3.24", "imaginary_wavenumber_cm⁻¹": 121}, "end": {"hydrogen_is": "H on metal", "hydrogen": [{"nearest_O_Å": 2.475, "its_metals": "Ga at 1.68 Å (4 O), In at 1.98 Å (5 O)", "Bader_charge_e": -0.46}]}, "end_over_the_start_eV": {"r²SCAN": -0.12, "HSE06": -0.05, "DD-PBE0": -0.05, "HISS": -0.02, "HSE06, relaxed": -0.04}, "barrier_eV": {"r²SCAN": 0.3, "HSE06": 0.29, "DD-PBE0": 0.3, "HISS": 0.3, "HSE06, relaxed": 0.3}, "barrier's_range_across_methods": {"eV": 0.01, "percent_of_their_mean": 2}, "zero-point_change_eV": 0.01, "rates": {"100 °C": {"prefactor_THz": 1.4, "log10_of_the_rate_per_second": {"r²SCAN": 8.2, "HSE06": 8.2, "DD-PBE0": 8.1, "HISS": 8.1, "HSE06, relaxed": 8.1}, "range_in_decades": 0.1, "H's_rate_over_D's": 0.9}, "250 °C": {"prefactor_THz": 1.6, "log10_of_the_rate_per_second": {"r²SCAN": 9.4, "HSE06": 9.4, "DD-PBE0": 9.3, "HISS": 9.3, "HSE06, relaxed": 9.3}, "range_in_decades": 0.1, "H's_rate_over_D's": 0.9}, "400 °C": {"prefactor_THz": 1.7, "log10_of_the_rate_per_second": {"r²SCAN": 10.0, "HSE06": 10.0, "DD-PBE0": 10.0, "HISS": 10.0, "HSE06, relaxed": 10.0}, "range_in_decades": 0.1, "H's_rate_over_D's": 1.0}}}, {"hop": "H moves among the metals", "saddles_on_the_way": 3, "H_moves_Å": [2.39], "film's_change": {"furthest_move": "O by 2.30 Å", "move_over_0.5_Å": "6 O, 1 Zn and 2 In", "bonds_broken": "2 In–O and 3 Zn–O", "bonds_made": "2 In–O, 1 Ga–O and 3 Zn–O"}, "saddle": {"its_unstable_mode_moves_most": "O", "hydrogen": [{"nearest_O_Å": 2.341, "its_metals": "Zn at 1.55 Å (4 O), In at 2.22 Å (5 O), In at 2.42 Å (5 O)", "Bader_charge_e": -0.44}], "moving_O's_metals": "Ga at 1.99 Å (5 O), In at 2.04 Å (5 O), In at 2.05 Å (5 O)", "atoms_within_3.5_Å_of_the_moving_O_xyz": "O 0.00 0.00 0.00; Ga -1.30 -0.01 -1.51; In 1.71 0.62 0.92; In -0.75 -1.58 1.06; H 1.63 -1.57 0.61; O -2.12 -1.36 -0.50; O 0.29 0.66 -2.46; O -2.08 1.62 -0.78; Ga -2.40 1.20 0.99; O 0.69 -0.52 2.74; Ga 1.94 -0.49 -2.16; O 2.69 0.85 -1.02; O -2.11 -0.28 2.15; O 1.35 2.70 0.56; In 1.11 2.46 -1.57; Zn -0.77 0.75 3.30; O -1.43 2.32 2.15"}, "end": {"hydrogen_is": "H on metal", "hydrogen": [{"nearest_O_Å": 2.489, "its_metals": "Zn at 1.65 Å (5 O), In at 2.09 Å (5 O)", "Bader_charge_e": -0.46}]}, "end_over_the_start_eV": {"r²SCAN": -0.42, "HSE06": -0.51, "DD-PBE0": -0.52, "HISS": -0.6, "HSE06, relaxed": -0.5}, "barrier_eV": {"r²SCAN": 0.38, "HSE06": 0.27, "DD-PBE0": 0.25, "HISS": 0.14}, "barrier's_range_across_methods": {"eV": 0.25, "percent_of_their_mean": 94}, "notes": ["At the saddle, relaxing in HSE06 led to another structure, with a move of 0.6 Å, so that has no value.", "It has no rates, as the start or the saddle has another imaginary mode, or the saddle none."]}, {"hop": "from H on metal to a hydroxyl", "saddles_on_the_way": 2, "H_moves_Å": [2.8], "film's_change": {"furthest_move": "O by 1.02 Å", "move_over_0.5_Å": "3 O, 1 Zn, 1 Ga and 1 In", "bonds_broken": "3 Ga–O", "bonds_made": "1 In–O, 1 Ga–O and 1 Zn–O"}, "saddle": {"its_unstable_mode_moves_most": "H", "hydrogen": [{"nearest_O_Å": 1.424, "next_O_Å": 2.7, "between_those_O_Å": 3.42, "nearest_O's_metals": "Ga at 1.86 Å (4 O), Ga at 1.88 Å (4 O)", "its_metals": "Ga at 1.69 Å (3 O)", "Bader_charge_e": 0.01}], "atoms_within_3.5_Å_of_the_moving_H_xyz": "H 0.00 0.00 0.00; O 0.03 -0.78 -1.19; Ga 0.91 1.43 0.10; Ga 1.60 -1.62 -0.64; O -0.71 2.51 -0.67; Ga 0.50 0.29 -2.65; O 1.70 1.38 -1.67; O 2.68 -0.53 0.44; In -1.14 0.75 2.66; O 1.20 -2.72 0.83; O -2.72 0.74 1.26; Ga -2.43 2.01 0.00; O -2.16 -2.36 1.27; Ga -0.57 -3.27 0.94", "imaginary_wavenumber_cm⁻¹": 1239}, "end": {"hydrogen_is": "a hydroxyl", "hydrogen": [{"nearest_O_Å": 0.97, "next_O_Å": 2.95, "between_those_O_Å": 3.92, "nearest_O's_metals": "Ga at 1.92 Å (4 O), Ga at 1.94 Å (4 O)", "Bader_charge_e": 0.61}], "trapped_electrons": {"of_the_highest_filled_level": "Ga with 3 O has 24% (and gains 0.82 e), In with 5 O has 14% (and gains 0.39 e)", "closest_of_those_metals": "Ga–In at 3.00 Å, against 3.86 in the perfect film"}}, "end_over_the_start_eV": {"r²SCAN": 0.64, "HSE06": 0.76, "DD-PBE0": 0.79, "HISS": 0.99, "HSE06, relaxed": 0.77}, "barrier_eV": {"r²SCAN": 1.57, "HSE06": 1.78, "DD-PBE0": 1.82, "HISS": 2.05, "HSE06, relaxed": 1.78}, "barrier's_range_across_methods": {"eV": 0.48, "percent_of_their_mean": 27}, "zero-point_change_eV": -0.07, "rates": {"100 °C": {"prefactor_THz": 1400.0, "log10_of_the_rate_per_second": {"r²SCAN": -6.0, "HSE06": -8.9, "DD-PBE0": -9.5, "HISS": -12.5, "HSE06, relaxed": -8.8}, "range_in_decades": 6.5, "H's_rate_over_D's": 2.7}, "250 °C": {"prefactor_THz": 570.0, "log10_of_the_rate_per_second": {"r²SCAN": -0.3, "HSE06": -2.4, "DD-PBE0": -2.8, "HISS": -4.9, "HSE06, relaxed": -2.3}, "range_in_decades": 4.6, "H's_rate_over_D's": 1.8}, "400 °C": {"prefactor_THz": 420.0, "log10_of_the_rate_per_second": {"r²SCAN": 2.9, "HSE06": 1.3, "DD-PBE0": 1.0, "HISS": -0.7, "HSE06, relaxed": 1.3}, "range_in_decades": 3.6, "H's_rate_over_D's": 1.6}}}]}], "note_on_the_runs": "A run of rough relaxations has up to four, with the time of all and the steps of the longest.", "run_times": ["rough r²SCAN relaxations of a search, in our DFT code, 26 runs (168 atoms): 335 to 619 s each on 8 vCPUs (AMD EPYC, Intel Xeon).", "rough r²SCAN bands, with their saddles and descents, in our DFT code, 30 runs (168 atoms): 155 to 2,012 s each on 8 vCPUs (AMD EPYC, Intel Xeon).", "r²SCAN saddle search and single point, in our DFT code, 3 runs (168 atoms): 307 to 355 s each on 8 vCPUs (AMD EPYC).", "single points in HSE06, DD-PBE0, HISS, with the search for lower states, in our DFT code, 6 runs (168 atoms): 37 to 49 s each on one H200.", "HSE06 saddle search and single point, in our DFT code, 3 runs (168 atoms): 31 to 53 s each on one H200.", "r²SCAN relaxation and single point, in our DFT code, 3 runs (168 atoms): 260 to 388 s each on 8 vCPUs (AMD EPYC).", "HSE06 relaxation and single point, in our DFT code, 3 runs (168 atoms): 21 to 22 s each on one H200.", "the whole cell's rough r²SCAN force constants, by finite differences, in our DFT code, 4 runs (168 atoms): 152 to 194 s each on one H200."]}